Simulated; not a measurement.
{"material": "P6₃/mmc BaAgSb(10-10) on R-3c InF₃(0001)", "family": "junctions of semiconductors and insulators", "design": {"substrate": "InF3", "film": "BaAgSb", "fit": 1}, "method": "Our DFT code. r²SCAN+rVV10 with PAW at 480 eV and a dipole correction, on two stoichiometric slabs that meet at one interface, in vacuum. A metal's slab is about 12 Å thick, and another's about 18 to 22 Å, or less in the densest crystals. The learned potential PET-MAD, with D3, thins the strained film, relaxes each slab's far face, and searches the placings of a few stored endings. It moves a magnetic metal, and some other magnets, only as a whole, and those thin as a usual metal does. For up to three pairs of endings, DFT then relaxes up to 6 Å on each side of the interface, with the rest of the film rigid, and the same atoms of each slab alone. The values are those of the pair with the highest work of separation less the cost of its two cuts, which is the potential's less what the bare slabs gain in DFT. Band edges are the unstrained bulk crystals' in HSE06, plus spin–orbit shifts from r²SCAN in VASP where an element is as heavy as Cu (in a magnet, only with Se, Br, Te or I). They are lined up by the atoms' potentials in each slab's middle, and followed to the interface along any field there. Where a metal's carriers enter r²SCAN's own bands, they are read just behind the relaxed atoms. The crystals were relaxed once beforehand in VASP's r²SCAN+rVV10, and PET-MAD ranked their faces.", "check_against_measurements": {"summary": "The valence offsets were compared with published measurements on 103 pairs, whatever face was measured, and the conduction offsets on 40, many of them derived from measured gaps. They were 0.91 and 0.93 eV off (root mean square). Half of the valence offsets were within 0.38 eV, but 19 missed by over 1 eV, and the worst by 3.9 eV. Sorted afterwards, those with a face that is said to be made neutral by a partly filled plane, or with a warning of a field, did no better than predicting no change, and those with a gap of over 6 eV were about 1.2 eV off. The work and the dipole are unchecked. About a fifth of the library was added after this comparison: most of its magnets, ordered alloys and semimetals, every crystal of over 24 atoms, and those with Pr, Nd or a noble gas.", "properties": {"valence offset": {"bar": "missed, with a mean error in a change of 0.92 eV, against a bar of 0.35 and 1.76 for predicting no change", "least_change_taken_as_resolved": "0.95 eV"}, "conduction offset": {"bar": "missed, with a mean error in a change of 0.70 eV, against a bar of 0.35 and 1.42 for predicting no change", "least_change_taken_as_resolved": "0.95 eV"}}}, "known_limit": "Our DFT code often warns that a k-mesh, which is shifted off Γ, lacks the crystal's symmetry. For 107 bulk crystals with that warning, the HSE06 gaps were within 0.1 eV of VASP's. Its effect on the slabs is untested.", "no_result": "In the learned potential PET-MAD the two crystals' atoms mix at once, so the search found no abrupt interface.", "run_times": ["r²SCAN+rVV10 potentials and edges of a bulk crystal in our DFT code, 2 runs (6 to 8 atoms): 6 to 10 s each on 16 vCPUs (AMD EPYC).", "HSE06 band edges of a bulk crystal in our DFT code, 2 runs (6 to 8 atoms): 8 to 11 s each on 16 vCPUs (AMD EPYC, Intel Xeon)."]}